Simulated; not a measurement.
{"material": "Pn-3m SiC₂N₄(111) on R-3c AlF₃(0001)", "family": "junctions of semiconductors and insulators", "design": {"substrate": "AlF3", "film": "SiC2N4", "fit": 1}, "method": "One abrupt interface between two stoichiometric slabs in vacuum, at 0 K, with the film strained to the substrate. Indices are on the axes of each space group's standard setting. Each crystal was relaxed beforehand in r²SCAN+rVV10 in VASP. The learned potential PET-MAD ranked its faces and endings, and with D3 chose the arrangement, and but for magnetic metals and some other magnets set the film's thinning and inner displacements and each slab's far face, which DFT holds as they are. r²SCAN+rVV10 in our DFT code (PAW, 480 eV, dipole correction) relaxed up to 6 Å on each side of the interface, and the same atoms of each slab alone, for up to three pairs of endings. The values are those of the pair with the highest work of separation less the cost of its two cuts, which is the potential's less what the bare slabs gain in DFT. Band edges are those of the unstrained bulk crystals in HSE06, plus any spin–orbit shift from r²SCAN in VASP, lined up by the atoms' potentials in each slab's middle, and followed to the interface along any field there.", "check_against_measurements": {"summary": "The valence offsets were compared with published measurements on 103 pairs, whatever face was measured, and the conduction offsets on 40, many of them derived from measured gaps. They were 0.91 and 0.93 eV off (root mean square). Half of the valence offsets were within 0.38 eV, but 19 missed by over 1 eV, and the worst by 3.9 eV. Sorted afterwards, those with a face that is said to be made neutral by a partly filled plane, or with a warning of a field, did no better than predicting no change, and those with a gap of over 6 eV were about 1.2 eV off. The work and the dipole are unchecked. About a fifth of the library was added after this comparison: most of its magnets, ordered alloys and semimetals, every crystal of over 24 atoms, and those with Pr, Nd or a noble gas.", "properties": {"valence offset": {"bar": "missed, with a mean error in a change of 0.92 eV, against a bar of 0.35 and 1.76 for predicting no change", "least_change_taken_as_resolved": "0.95 eV"}, "conduction offset": {"bar": "missed, with a mean error in a change of 0.70 eV, against a bar of 0.35 and 1.42 for predicting no change", "least_change_taken_as_resolved": "0.95 eV"}}}, "known_limit": "Our DFT code often warns that a k-mesh, which is shifted off Γ, lacks the crystal's symmetry. For 107 bulk crystals with that warning, the HSE06 gaps were within 0.1 eV of VASP's. Its effect on the slabs is untested.", "warnings": ["Nothing tests how far the two crystals would react in time, or whether this interface could be grown. Other faces, endings or oxygen contents can give very different values."], "caution": "Some of these results are doubtful; see the notes after them.", "substrate": {"formula": "AlF3", "space_group": "R-3c", "lattice_lengths_A": [4.795, 4.795, 12.48], "face": "(0001)", "cells_in_the_ending": 2, "outer_planes_before_relaxing": "F₃, Al₂ at 1.0 Å, F₆ at 2.1 Å", "on_the_relaxed_bare_face": "each element's outermost atom lies at a depth of 0.0 Å for F and 1.4 Å for Al", "hse06_gap_eV": 10.75, "r2scan_rvv10_gap_without_spin_orbit_coupling_eV": 9.22, "spin_orbit_coupling_included": false, "bare_ionisation_energy_eV": 14.5, "bare_electron_affinity_eV": 3.76}, "film": {"formula": "SiC2N4", "space_group": "Pn-3m", "lattice_lengths_A": [6.639, 6.639, 6.639], "face": "(111)", "cells_in_the_ending": 1, "outer_planes_before_relaxing": "SiN, N₃ at 0.8 Å, C₄ at 1.2 Å, N₃ at 1.6 Å", "on_the_relaxed_bare_face": "each element's outermost atom lies at a depth of 0.0 Å for N, 0.1 Å for C and 0.5 Å for Si", "note": "The lattice lengths are the unstrained crystal's, and the bare levels the strained film's.", "hse06_gap_eV": 5.56, "r2scan_rvv10_gap_without_spin_orbit_coupling_eV": 4.79, "spin_orbit_coupling_included": false, "bare_ionisation_energy_eV": 6.89, "bare_electron_affinity_eV": 1.33}, "fit": "1 cell of SiC₂N₄(111) on 4 of AlF₃(0001), with [1-10] along [1-210], in 79.7 Å² and 214 atoms; the film is strained by +2.1% and +2.1% in the plane and −4.6% along its normal", "values": {"valence_offset_eV": 5.91, "conduction_offset_eV": 0.72, "work_of_separation_J_per_m2": 1.1, "shortest_distance_across_A": 1.7, "interface_dipole_eV": -1.7, "alignment": "staggered (type II), with the lower conduction edge in AlF₃ and the higher valence edge in SiC₂N₄"}, "standard_errors": {"work_of_separation_J_per_m2": 0.04, "valence_offset_eV": 0.46, "conduction_offset_eV": 0.46, "interface_dipole_eV": 0.1, "shortest_distance_across_A": 0.03}, "definitions": {"valence_offset_eV": "The film's valence edge less the substrate's.", "conduction_offset_eV": "The film's conduction edge less the substrate's.", "work_of_separation_J_per_m2": "The energy to part the interface into two relaxed slabs, with the film still strained.", "shortest_distance_across_A": "The shortest distance between an atom of the substrate and one of the film.", "interface_dipole_eV": "How far joining raises the film's levels against the substrate's, from where a common vacuum level puts them.", "standard_errors": "Rough allowances for tied endings, a field in a slab, charge in r²SCAN's bands or a semimetal's gap on the k-mesh. They aren't statistical, and leave out the method's own error."}, "search": ["the learned potential PET-MAD, with D3's dispersion, relaxed 120 placings of 2 pairs of endings, and has a work of separation of 1.12 J/m² for this one", "AlF₃(0001) is made neutral by a partly filled outer plane, and ends, before relaxing and in 2 cells of its face, in F₃, Al₂ at 1.0 Å, F₆ at 2.1 Å", "SiC₂N₄ ends, before relaxing and in one cell of its face, in SiN, N₃ at 0.8 Å, C₄ at 1.2 Å, N₃ at 1.6 Å"], "other_endings": ["in the same DFT with AlF₃ ending in F, Al at 1.0 Å, F₅ at 2.1 Å, which ranks 0.03 J/m² behind: valence offset +4.99 eV, conduction offset −0.20 eV, dipole −1.50 eV and work of separation 1.02 J/m², with a bare ionisation energy of 13.38 eV for AlF₃ and Si–F nearest across (its joined cell's furthest atom, of F, moved 2.56 Å; less sure, for states deep in a bare slab's gap, a rearranged joined cell and a rearranged bare slab)", "another pair of endings ties with the first, in this ranking or in the potential's alone, so its values could have come first"], "bonding": "shortest distance across 1.70 Å (Si–F, the film's atom first); contacts within 1.17 times their covalent radii and 0.7 Å of both atoms' shortest: Si–F 1.3 per nm² at 1.70 Å, N–Al 1.3 per nm² at 1.79 Å", "structure": {"cell_A": [[-9.59, 0.0, 0.0], [4.795, -8.305, 0.0], [0.0, 0.0, 50.4]], "symbols": "F F F Al Al F F F F F F Al Al F F F F F F Al Al F F F F F F Al Al F F F F F F Al Al F F F F F F Al Al F F F F F F Al Al F F F F F F Al Al F F F F F F Al Al F F F F F F Al Al F F F F F F Al Al F F F F F F Al Al F F F F F F Al Al F F F F F F Al Al F F F F F F Al Al F F F F F F Al Al F F F F F F Al Al F F F F F F Al Al F F F N Si N N N C C C C N N N Si N N Si N N N C C C C N N N Si N N Si N N N C C C C N N N Si N N Si N N N C C C C N N N Si N N Si N N N C C C C N N N Si N", "substrate_atoms": 144, "positions_from_the_learned_potential_A": [[-4.76, -2.75, 6.98], [-1.06, -4.08, 7.58], [0.32, -1.86, 7.19], [-4.78, -2.74, 8.59], [-0.17, -2.9, 8.37], [-1.51, -2.47, 9.48], [0.56, -4.13, 9.51], [-1.46, -5.79, 9.54], [-3.9, -6.66, 9.4], [-4.33, -4.22, 9.39], [0.88, -1.7, 9.57], [-2.36, -1.34, 10.55], [-4.87, -5.57, 10.52], [-0.95, -4.41, 11.59], [-2.9, -2.76, 11.56], [-0.93, -1.12, 11.6], [-5.74, -4.39, 11.57], [-5.27, -6.93, 11.6], [-3.38, -5.26, 11.53], [-2.41, -4.15, 12.61], [-9.58, -0.0, 12.64], [0.96, -3.88, 13.67], [0.48, -1.38, 13.67], [-1.44, -3.04, 13.67], [-3.84, -3.88, 13.67], [-1.91, -5.54, 13.67], [-3.84, -7.19, 13.67], [0.0, -2.77, 14.71], [-4.8, -2.77, 14.71], [-0.96, -1.66, 15.75], [-0.48, -4.15, 15.75], [1.44, -2.5, 15.75], [-3.35, -5.81, 15.75], [-5.28, -4.15, 15.75], [-3.35, -2.5, 15.75], [-2.4, -1.38, 16.79], [-4.8, -5.54, 16.79], [-6.24, -5.26, 17.83], [-4.31, -6.92, 17.83], [0.96, -4.43, 17.83], [-1.44, -5.26, 17.83], [-1.91, -2.77, 17.83], [-3.84, -4.43, 17.83], [0.0, -0.0, 18.87], [-2.4, -4.15, 18.87], [1.44, -3.04, 19.91], [-0.48, -1.38, 19.91], [-5.75, -3.88, 19.91], [-3.35, -3.04, 19.91], [-2.88, -5.54, 19.91], [-0.96, -3.88, 19.91], [0.02, -2.78, 20.95], [-4.8, -2.76, 20.92], [-3.89, -6.66, 21.98], [-4.29, -4.14, 21.96], [0.98, -1.69, 22.08], [-1.44, -2.54, 22.01], [0.47, -4.17, 22.02], [-1.45, -5.82, 22.02], [-4.83, -5.48, 22.99], [-2.41, -1.4, 22.98], [-5.75, -4.41, 24.06], [-5.34, -6.87, 24.11], [-3.33, -5.28, 23.95], [-0.96, -4.45, 24.15], [-2.96, -2.74, 24.11], [-0.94, -1.22, 24.11], [2.32, -4.23, 25.19], [-2.45, -4.15, 25.02], [-3.16, -4.84, 26.35], [0.92, -3.81, 26.04], [-1.5, -3.04, 26.22], [-2.36, -6.9, 6.98], [1.34, -8.23, 7.58], [2.72, -6.01, 7.19], [-2.38, -6.89, 8.59], [2.22, -7.05, 8.37], [0.88, -6.62, 9.48], [2.95, -8.28, 9.51], [-3.86, -1.64, 9.54], [-6.3, -2.5, 9.4], [-6.73, -0.06, 9.39], [3.28, -5.86, 9.57], [0.04, -5.49, 10.55], [-7.27, -1.41, 10.52], [-3.35, -0.26, 11.59], [-0.5, -6.91, 11.56], [1.46, -5.27, 11.6], [-8.13, -0.23, 11.57], [-7.67, -2.78, 11.6], [-5.78, -1.11, 11.53], [-0.01, -8.3, 12.61], [-7.18, -4.15, 12.64], [3.35, -8.03, 13.67], [2.88, -5.54, 13.67], [0.96, -7.19, 13.67], [-1.44, -8.03, 13.67], [-4.31, -1.38, 13.67], [-6.24, -3.04, 13.67], [2.4, -6.92, 14.71], [-2.4, -6.92, 14.71], [1.44, -5.81, 15.75], [-2.88, -0.0, 15.75], [3.84, -6.65, 15.75], [-5.75, -1.66, 15.75], [-7.68, -0.0, 15.75], [-0.96, -6.65, 15.75], [-0.0, -5.54, 16.79], [-7.19, -1.38, 16.79], [-8.63, -1.11, 17.83], [-6.71, -2.77, 17.83], [-1.44, -0.27, 17.83], [-3.84, -1.11, 17.83], [0.48, -6.92, 17.83], [-6.24, -0.27, 17.83], [2.4, -4.15, 18.87], [-4.8, -0.0, 18.87], [3.84, -7.19, 19.91], [1.91, -5.54, 19.91], [-3.35, -8.03, 19.91], [-0.96, -7.19, 19.91], [-5.28, -1.38, 19.91], [1.44, -8.03, 19.91], [2.39, -6.93, 20.93], [-2.41, -6.92, 20.94], [-6.22, -2.52, 21.99], [-1.95, -8.3, 21.98], [3.32, -5.8, 21.99], [0.94, -6.7, 22.0], [-1.85, -0.02, 21.98], [-3.84, -1.65, 21.97], [-7.08, -1.38, 23.06], [0.01, -5.57, 23.06], [-8.06, -0.23, 24.18], [-7.47, -2.68, 24.22], [-5.64, -0.95, 23.99], [-3.21, -0.25, 24.04], [-0.53, -6.89, 24.18], [1.49, -5.3, 24.02], [4.78, -8.3, 24.88], [0.24, -8.22, 25.16], [-4.76, -1.19, 26.21], [-0.08, -0.02, 26.51], [1.16, -7.13, 26.05], [-6.59, -0.69, 43.42], [-2.0, -3.14, 41.84], [-0.86, -4.29, 42.04], [-1.58, -1.57, 41.82], [-3.56, -3.56, 42.08], [-6.58, -0.27, 42.3], [0.27, -4.76, 42.0], [-1.75, -0.36, 41.78], [-4.5, -4.34, 42.17], [1.35, -5.26, 42.04], [2.95, -7.48, 41.78], [-5.45, -5.04, 42.33], [2.87, -5.81, 41.48], [-1.78, -8.03, 41.15], [3.06, -5.41, 39.89], [-1.77, -8.17, 39.51], [-5.28, -0.83, 38.89], [-1.58, -6.57, 38.88], [-8.04, -0.5, 38.88], [3.04, -5.42, 38.69], [-4.16, -1.25, 38.69], [-1.77, -5.39, 38.7], [0.64, -1.25, 38.68], [-3.03, -1.62, 38.44], [-2.02, -4.24, 38.43], [-0.24, -2.04, 38.42], [-1.76, -2.63, 37.9], [3.04, -5.4, 37.48], [-1.76, -2.64, 36.23], [3.04, -5.4, 35.81], [-5.28, -6.42, 35.29], [-6.33, -3.79, 35.27], [1.52, -5.99, 35.28], [-1.76, -2.65, 35.03], [-4.16, -6.79, 35.03], [-6.56, -2.63, 35.04], [0.64, -6.78, 35.02], [-3.03, -7.15, 34.78], [-6.82, -1.47, 34.77], [-0.24, -7.57, 34.76], [-1.76, -8.17, 34.25], [-1.75, -2.63, 33.82], [-1.76, -8.18, 32.57], [-1.76, -2.63, 32.15], [-0.49, -3.66, 31.63], [-1.53, -1.02, 31.61], [-3.27, -3.22, 31.62], [-1.76, -8.18, 31.37], [0.63, -4.02, 31.37], [3.03, -8.16, 31.38], [-4.15, -4.02, 31.36], [1.74, -4.44, 31.14], [2.85, -6.99, 31.18], [-5.08, -4.75, 31.17], [3.04, -5.4, 30.56], [-1.81, -8.15, 30.17], [3.06, -5.42, 28.9], [-6.08, -0.42, 28.67], [-4.64, -1.28, 28.91], [-1.17, -7.3, 27.71], [-7.31, -1.44, 28.05], [-6.42, -5.1, 27.73], [-3.66, -1.94, 28.65], [-1.11, -6.1, 27.93], [-8.4, -1.92, 28.19], [-2.67, -2.61, 28.49], [-1.04, -4.91, 28.13], [0.08, -2.38, 28.34], [-1.26, -3.26, 27.88], [-6.26, -4.83, 26.57]], "relaxed_positions_A": [[-4.76, -2.75, 6.98], [-1.06, -4.08, 7.58], [0.32, -1.86, 7.19], [-4.78, -2.74, 8.59], [-0.17, -2.9, 8.37], [-1.51, -2.47, 9.48], [0.56, -4.13, 9.51], [-1.46, -5.79, 9.54], [-3.9, -6.66, 9.4], [-4.33, -4.22, 9.39], [0.88, -1.7, 9.57], [-2.36, -1.34, 10.55], [-4.87, -5.57, 10.52], [-0.95, -4.41, 11.59], [-2.9, -2.76, 11.56], [-0.93, -1.12, 11.6], [-5.74, -4.39, 11.57], [-5.27, -6.93, 11.6], [-3.38, -5.26, 11.53], [-2.41, -4.15, 12.61], [-9.58, -0.0, 12.64], [0.96, -3.88, 13.67], [0.48, -1.38, 13.67], [-1.44, -3.04, 13.67], [-3.84, -3.88, 13.67], [-1.91, -5.54, 13.67], [-3.84, -7.19, 13.67], [0.0, -2.77, 14.71], [-4.8, -2.77, 14.71], [-0.96, -1.66, 15.75], [-0.48, -4.15, 15.75], [1.44, -2.5, 15.75], [-3.35, -5.81, 15.75], [-5.28, -4.15, 15.75], [-3.35, -2.5, 15.75], [-2.4, -1.38, 16.79], [-4.8, -5.54, 16.79], [-6.24, -5.26, 17.83], [-4.31, -6.92, 17.83], [0.96, -4.43, 17.83], [-1.44, -5.26, 17.83], [-1.91, -2.77, 17.83], [-3.84, -4.43, 17.83], [0.0, 0.0, 18.87], [-2.4, -4.15, 18.87], [1.44, -3.04, 19.91], [-0.48, -1.38, 19.91], [-5.75, -3.88, 19.91], [-3.35, -3.04, 19.91], [-2.88, -5.54, 19.91], [-0.96, -3.88, 19.91], [0.02, -2.77, 20.97], [-4.8, -2.76, 20.93], [-3.88, -6.65, 21.98], [-4.3, -4.14, 21.93], [0.98, -1.7, 22.08], [-1.44, -2.53, 22.01], [0.46, -4.18, 22.01], [-1.44, -5.83, 22.02], [-4.83, -5.47, 23.0], [-2.41, -1.4, 22.99], [-5.76, -4.39, 24.03], [-5.31, -6.87, 24.1], [-3.32, -5.25, 23.91], [-0.97, -4.46, 24.13], [-2.94, -2.73, 24.12], [-0.94, -1.19, 24.1], [2.31, -4.23, 25.19], [-2.44, -4.15, 25.03], [-3.12, -4.93, 26.32], [0.88, -3.82, 25.98], [-1.52, -3.05, 26.24], [-2.36, -6.9, 6.98], [1.34, -8.23, 7.58], [2.72, -6.01, 7.19], [-2.38, -6.89, 8.59], [2.22, -7.05, 8.37], [0.88, -6.62, 9.48], [2.95, -8.28, 9.51], [-3.86, -1.64, 9.54], [-6.3, -2.5, 9.4], [-6.73, -0.06, 9.39], [3.28, -5.86, 9.57], [0.04, -5.49, 10.55], [-7.27, -1.41, 10.52], [-3.35, -0.26, 11.59], [-0.5, -6.91, 11.56], [1.46, -5.27, 11.6], [-8.13, -0.23, 11.57], [-7.67, -2.78, 11.6], [-5.78, -1.11, 11.53], [-0.01, -8.3, 12.61], [-7.18, -4.15, 12.64], [3.35, -8.03, 13.67], [2.88, -5.54, 13.67], [0.96, -7.19, 13.67], [-1.44, -8.03, 13.67], [-4.31, -1.38, 13.67], [-6.24, -3.04, 13.67], [2.4, -6.92, 14.71], [-2.4, -6.92, 14.71], [1.44, -5.81, 15.75], [-2.88, 0.0, 15.75], [3.84, -6.65, 15.75], [-5.75, -1.66, 15.75], [-7.68, 0.0, 15.75], [-0.96, -6.65, 15.75], [0.0, -5.54, 16.79], [-7.19, -1.38, 16.79], [-8.63, -1.11, 17.83], [-6.71, -2.77, 17.83], [-1.44, -0.27, 17.83], [-3.84, -1.11, 17.83], [0.48, -6.92, 17.83], [-6.24, -0.27, 17.83], [2.4, -4.15, 18.87], [-4.8, 0.0, 18.87], [3.84, -7.19, 19.91], [1.91, -5.54, 19.91], [-3.35, -8.03, 19.91], [-0.96, -7.19, 19.91], [-5.28, -1.38, 19.91], [1.44, -8.03, 19.91], [2.39, -6.93, 20.95], [-2.41, -6.92, 20.96], [-6.21, -2.49, 21.98], [-1.95, -8.3, 21.98], [3.33, -5.81, 21.98], [0.94, -6.7, 21.99], [-1.85, -0.03, 21.96], [-3.83, -1.65, 21.96], [-7.08, -1.38, 23.08], [0.01, -5.57, 23.07], [-8.08, -0.24, 24.18], [-7.46, -2.69, 24.2], [-5.66, -0.93, 24.01], [-3.22, -0.23, 24.0], [-0.52, -6.88, 24.18], [1.5, -5.3, 24.0], [4.78, -8.29, 24.9], [0.27, -8.21, 25.17], [-4.61, -1.24, 26.17], [-0.11, -0.03, 26.52], [1.19, -7.1, 26.03], [-6.61, -0.7, 43.39], [-2.02, -3.15, 41.81], [-0.89, -4.3, 42.01], [-1.6, -1.58, 41.79], [-3.58, -3.57, 42.05], [-6.6, -0.28, 42.27], [0.25, -4.77, 41.97], [-1.77, -0.37, 41.75], [-4.52, -4.34, 42.14], [1.33, -5.27, 42.01], [2.93, -7.49, 41.75], [-5.47, -5.05, 42.3], [2.84, -5.82, 41.45], [-1.8, -8.04, 41.12], [3.04, -5.42, 39.86], [-1.79, -8.18, 39.48], [-5.3, -0.84, 38.86], [-1.6, -6.58, 38.85], [-8.06, -0.51, 38.85], [3.02, -5.43, 38.66], [-4.18, -1.26, 38.66], [-1.79, -5.4, 38.67], [0.62, -1.26, 38.65], [-3.05, -1.63, 38.41], [-2.04, -4.25, 38.4], [-0.26, -2.05, 38.39], [-1.78, -2.64, 37.88], [3.02, -5.41, 37.45], [-1.78, -2.65, 36.2], [3.02, -5.41, 35.78], [-5.3, -6.43, 35.26], [-6.35, -3.8, 35.24], [1.5, -6.0, 35.25], [-1.78, -2.66, 35.0], [-4.18, -6.8, 35.0], [-6.58, -2.64, 35.01], [0.62, -6.79, 34.99], [-3.05, -7.16, 34.75], [-6.84, -1.48, 34.74], [-0.26, -7.58, 34.73], [-1.78, -8.18, 34.22], [-1.77, -2.64, 33.8], [-1.78, -8.19, 32.54], [-1.78, -2.64, 32.12], [-0.51, -3.67, 31.6], [-1.55, -1.03, 31.58], [-3.29, -3.23, 31.59], [-1.78, -8.19, 31.34], [0.61, -4.03, 31.34], [3.01, -8.17, 31.35], [-4.17, -4.03, 31.33], [1.72, -4.46, 31.1], [2.83, -7.0, 31.14], [-5.11, -4.76, 31.12], [3.02, -5.41, 30.54], [-1.82, -8.17, 30.13], [3.04, -5.45, 28.87], [-6.07, -0.45, 28.65], [-4.62, -1.3, 28.87], [-1.12, -7.34, 27.67], [-7.28, -1.46, 28.0], [-6.43, -5.1, 27.72], [-3.64, -1.96, 28.66], [-1.09, -6.14, 27.9], [-8.38, -1.94, 28.16], [-2.64, -2.64, 28.54], [-1.03, -4.95, 28.1], [0.11, -2.42, 28.31], [-1.25, -3.3, 27.91], [-6.27, -4.8, 26.56]], "largest_force_eV_per_A": 0.088}, "notes_on_the_results": {"warnings": ["AlF₃'s bare levels, and so the dipole, are those of its partly filled plane, and may be far from a real surface's. So may the line-up, where the crystals hardly bond.", "In the slab of SiC₂N₄, the elements' potentials have shifted from the bulk's by amounts that differ by 0.27 eV, and their mean places its edges.", "Alone, the slab of SiC₂N₄ has states deep in its gap, as a face that isn't fully reconstructed does. Its bare levels, the dipole and the work may therefore be far from a real surface's, and so may the line-up where the crystals hardly bond.", "The joined cell has rearranged, moving an atom of F in AlF₃ by 1.4 Å and an atom of N in SiC₂N₄ by 1.6 Å, and another search could end elsewhere.", "Alone, the slab of AlF₃ has rearranged, moving an atom of F by 1.6 Å, much as in the joined cell. Its bare levels are that slab's, and the work is measured against it.", "Alone, the slab of SiC₂N₄ has rearranged, moving an atom of N by 2.7 Å. Its bare levels are that slab's, and the work is measured against it."]}, "run_times": ["structure search with the learned potential PET-MAD and D3 (214 atoms): 1,668 s on 16 vCPUs (Intel Xeon).", "r²SCAN+rVV10 potentials and edges of a bulk crystal in our DFT code, 2 runs (8 to 14 atoms): 5 to 9 s each on 16 vCPUs (AMD EPYC).", "HSE06 band edges of a bulk crystal in our DFT code, 2 runs (8 to 14 atoms): 7 to 10 s each on 16 vCPUs (AMD EPYC, Intel Xeon).", "r²SCAN+rVV10 relaxation of a slab in our DFT code, 5 runs (70 to 214 atoms): 83 to 696 s each on 16 vCPUs (AMD EPYC, Intel Xeon).", "r²SCAN+rVV10 single point of a slab in our DFT code, 5 runs (70 to 214 atoms): 47 to 340 s each on 16 vCPUs (AMD EPYC)."]}